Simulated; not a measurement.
{"formula": "Ca3Gd4O9", "space_group": "R3", "property": "pair of antisites", "of": {"defect": "Ca and Gd on each other's sites", "charge": 0}, "method": {"name": "r²SCAN supercell, relaxed in a fixed cell", "program": "dft", "known_error": "It wasn't checked against measurement; in our tests larger cells changed it by up to 0.52 eV, and may change it by more where the two atoms aren't neighbours or leave their sites."}, "notes": ["Two nearby atoms of unlike elements, from among Ca and Gd, were exchanged in an antiferromagnetic supercell of 96 atoms that repeats every 10.1 Å, and all atoms were relaxed in the fixed cell.", "Only the neutral defect was calculated, though in a crystal with a gap a charged one may cost less.", "An element's sites are numbered in the order in which the structure lists them.", "The remaining notes are on the crystal's structure and ground state.", "The gap in r²SCAN is typically 20 to 30% too narrow, by our tests.", "r²SCAN can choose the wrong magnetic order, or give one to a crystal that really has none."], "caution": "Some of these results are doubtful; see the notes after them.", "values": {"energy_to_exchange_two_nearby_atoms_eV": 0.05}, "structure": {"cell": {"a": 5.839, "c": 25.449}, "sites": [["Ca", "3a", 0, 0, 0], ["Ca", "3a", 0, 0, 0.1812], ["Ca", "3a", 0, 0, 0.5652], ["Gd", "3a", 0, 0, 0.3083], ["Gd", "3a", 0, 0, 0.4352], ["Gd", "3a", 0, 0, 0.7425], ["Gd", "3a", 0, 0, 0.8732], ["O", "9b", 0.023, 0.6506, 0.0372], ["O", "9b", 0.0411, 0.3372, 0.9236], ["O", "9b", 0.0436, 0.7079, 0.485]], "relaxed_in": "r²SCAN", "starting_structure": "a guess, made by putting other elements into a known structure and scaling its cell"}, "ground_state": {"method": "r²SCAN", "program": "dft", "energy_above_hull_meV_per_atom": 143, "magnetic_order": "antiferromagnetic", "kind_of_order_is_decided_in_this_method": false}, "notes_on_the_results": {"notes": ["Another defect let the crystal relax to a form that is 2 meV per atom lower, so the crystal is unstable at 0 K, and these numbers are for the undistorted form.", "The cheapest pair is Ca1–Gd3 (3.88 Å), whose exchange takes 0.05 eV.", "The mean distance to the atoms that were nearest to each site goes from 2.31 to 2.25 Å with Gd on Ca1's site (3 O) and from 2.21 to 2.26 Å with Ca on Gd3's site (3 O).", "The exchanged atoms' moments: Gd +6.8 μB, against +6.8 on its own site. Each is counted in a sphere whose size follows the atom's shortest bond, so part of a change can come from that. The crystal's gap in r²SCAN is 3.89 eV, and the swap leaves no level deep in it, and no free electrons or holes.", "A learned potential (PET-OMat) gave DFT its first guesses, and found no other low minimum by pushing the atoms around this pair, leaving aside any in which it goes back. Also relaxed: Ca3–Gd2 (3.31 Å), 0.12 eV higher; Ca1–Gd4 (3.23 Å), 0.12 eV higher; Ca3–Gd3 (4.51 Å), 0.14 eV higher; Ca2–Gd3 (4.31 Å), 0.14 eV higher; Ca3–Gd4 (3.43 Å), 0.17 eV higher; Ca1–Gd2 (4.25 Å), 0.20 eV higher; Ca2–Gd2 (3.93 Å), 0.24 eV higher; Ca2–Gd4 (3.43 Å), 0.26 eV higher; Ca1–Gd1 (3.43 Å), 0.27 eV higher; Ca2–Gd1 (3.23 Å), 0.27 eV higher; Ca3–Gd1 (3.89 Å), 0.30 eV higher.", "The remaining notes are on the crystal's structure and ground state.", "The crystal's relaxation moved far from the starting structure.", "The magnetic order is undecided, since the lowest states are too close to rank with confidence.", "The gap depends on the order: in r²SCAN and on the same k-points, another state, with a net moment of 14.0 μB per formula unit, has a gap that is 0.17 eV narrower."]}, "run_times": {"this_property": ["The learned potential PET-OMat, relaxations of a supercell with an antisite pair (96 atoms, 12 defect positions): 52 s on 16 vCPUs (Intel Xeon).", "r²SCAN relaxation in a fixed cell, 13 runs (96 atoms, 4 k-points, spin-polarised): from 65 s (8 steps) to 3.4 min (5 steps) on 16 vCPUs, summing to 28 min.", "r²SCAN single point, 18 runs (spin-polarised): from 24 s (32 atoms, 36 k-points) to 4.4 min (96 atoms, 12 k-points) on 16 vCPUs, summing to 32 min.", "r²SCAN single point (32 atoms, 12 k-points, spin-polarised): 69 s on 4 vCPUs (Intel Xeon).", "Together these used 16 vCPU-hours.", "Its runs, timed or not, include those on the perfect crystal."]}}